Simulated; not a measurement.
{"formula": "Ba2Ta6O15(SeO3)2", "space_group": "C2/m", "property": "orbital make-up of the electronic states", "method": {"name": "r²SCAN, with Löwdin's projections of the states", "program": "our DFT code", "known_error": "In our tests on 61 crystals, our DFT code and VASP agreed within 0.05 eV on a centre and 1 point on a share nine times in ten, but another choice of orbitals often changes a share by 10 to 60% of itself, and typically moves a centre by 0.1 eV, or by 0.3 for an early metal's d and 0.7 for a metal's p."}, "notes": ["Our DFT code projects the states on free atoms' orbitals, made orthogonal by Löwdin's method, and our own script averages over energy, so counts and shares are approximate.", "A shell's centre is the mean energy of the middle 80% of its filled states, over all its element's atoms, and its marks are the means around their 10% and 90% points. Its count includes its share of the bonds, so a formally empty shell has one too.", "What a shell has below the lowest energy that is counted, as in the 2s bands of N, O and F, is left out, so its count can be short.", "Energies are from the valence-band top, and states are counted down to −12 eV, or −17 for Ba 5p. A shell may have gaps between its marks, so its centre is a mean and needn't be a level. Weight in a distant band can pull a mark far out, and the centre too.", "The shares of the highest filled and the lowest empty state are means over any states that are degenerate with them. Those within 0.3 eV can differ, since a flatter band nearby can outweigh that state.", "The rest of the states lies in shells that aren't named, such as most elements' outer s, or in no orbital, as between the atoms. Most metals' empty p shells aren't projected on, so their neighbours' counts and shares take in part of that weight.", "The empty d shell of Ba is projected on for the shares, and not for the counts.", "The d shell of Ba is wide enough to take in part of the neighbours' states, so its weight in the filled states can be too high.", "These states are calculated without spin–orbit coupling, which would split Ba 5p, Se 4p and Ta 5d.", "The remaining notes are on the crystal's structure and ground state.", "In a wide-gap oxide of Ti, V, Nb, Ta, Mo or W, the gap in r²SCAN is typically 0 to 15% below the measured edge of absorption, by our tests.", "With spin–orbit coupling a gap in r²SCAN is usually too narrow, so it needn't be nearer the real one than the gap without."], "structure": {"cell": {"a": 16.606, "b": 5.667, "c": 9.633, "beta": 97.18}, "sites": [["Ba", "4i", 0.1355, 0, 0.5338], ["Ta", "4i", 0.0996, 0, 0.9188], ["Ta", "4i", 0.3215, 0, 0.83], ["Ta", "4i", 0.4818, 0, 0.3334], ["Se", "4i", 0.2729, 0, 0.2692], ["O", "2a", 0, 0, 0], ["O", "4h", 0, 0.2799, 0.5], ["O", "4i", 0.2073, 0, 0.842], ["O", "4i", 0.3548, 0, 0.396], ["O", "4i", 0.4136, 0, 0.7164], ["O", "8j", 0.0632, 0.2403, 0.7783], ["O", "8j", 0.1458, 0.2502, 0.0519], ["O", "8j", 0.2201, 0.229, 0.333]], "relaxed_in": "r²SCAN", "starting_structure": "a guess, made by putting other elements into another crystal's structure, and relaxing or resizing it with learned potentials"}, "values": {"filled_shells": {"Ba 5p": {"electrons_per_atom": 5.9, "centre_eV": -10.38, "lower_mark_eV": -10.7, "upper_mark_eV": -9.4}, "Ta 5d": {"electrons_per_atom": 2.3, "centre_eV": -3.64, "lower_mark_eV": -5.4, "upper_mark_eV": -1.9}, "Se 4p": {"electrons_per_atom": 2.1, "centre_eV": -4.85, "lower_mark_eV": -6.0, "upper_mark_eV": -1.1}, "O 2p": {"electrons_per_atom": 4.9, "centre_eV": -2.39, "lower_mark_eV": -5.2, "upper_mark_eV": -0.6}}, "shares_within_0.3_eV_of_the_valence_band_top_percent": {"O 2p": 98, "Ta 5d": 1, "the rest": 1}, "shares_within_0.3_eV_of_the_conduction_band_bottom_percent": {"Ta 5d": 90, "O 2p": 6, "Se 4p": 1, "the rest": 2}, "shares_of_the_highest_filled_state_percent": {"O 2p": 99, "the rest": 1}, "shares_of_the_lowest_empty_state_percent": {"Ta 5d": 94, "O 2p": 3, "the rest": 1}}, "ground_state": {"method": "r²SCAN", "program": "our DFT code", "energy_above_hull_meV_per_atom": 0, "magnetic_order": "none"}, "notes_on_the_results": {"notes": ["The highest energy at which Ba 5p holds most of the states is −10.01 eV, and the next band begins 4.05 eV above that."]}, "run_times": {"this_property": ["Our DFT code, r²SCAN single point with density of states, 2 runs (31 atoms, 75 k-points, 726-point k-mesh for the density of states): 98 s to 3.0 min each on 16 vCPUs (AMD EPYC).", "Of these, the runs added for the analysis of the shells (methods run: r²SCAN) used 26 vCPU-minutes.", "Of these, the runs added for the analysis of the band edges (methods run: r²SCAN) used 48 vCPU-minutes.", "A calculation may also rest on runs that weren't added for it."]}}